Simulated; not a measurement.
{"subject": "Segregation of Zn to the Σ27 (115)[1-10] symmetric tilt boundary of Cu (fcc)", "series": ["Guests at the Σ27 (115)[1-10] symmetric tilt boundary of Cu (fcc), in which the guest changes", "Zn at the grain boundaries of Cu (fcc), in which the boundary changes", "Zn at the Σ27 (115)[1-10] symmetric tilt boundary of fcc metals, in which the host changes"], "method": "Plane-wave PAW r²SCAN, at a cutoff of 450 eV, with no spin–orbit coupling, zero-point energy or entropy. The periodic cell has 216 sites and one guest for every 1.00 nm² of the boundary, 7.6 Å from its images. Its size is fixed, and its second boundary, whose atoms are held, is 12.5 Å away. The learned potential PET-MAD proposed forms at the boundary from 25 starts. r²SCAN relaxed 8 of those forms, mostly the likeliest to be lowest. The perfect crystal, in a cell of 108 sites, was searched likewise. The starts had the guest both on sites and in holes, and an atom that it replaces goes to the perfect crystal. A guest beside a vacancy wasn't tried, and a large one may lie lower there. Relaxations ran to 0.015 eV/Å, looser than the program's default, on 3 k-points with a Gaussian smearing of 0.25 eV. Each energy is a single point on 24 k-points, at a smearing of 0.15 eV, with a search for lower electronic states, extrapolated to no smearing. In those the program solves a few k-points and interpolates to the rest, which isn't its default, and the search's trials take a coarser mesh. The other cells' meshes are about as dense. The other methods are such single points on r²SCAN's lowest structures, scaled to their own volume of Cu: PBEsol (360 eV, lengths × 0.9964) and RPBE (360 eV, lengths × 1.0269). Neighbours are an element's atoms up to 1.25 times as far as its nearest. A segregation energy is a form's energy less that of the guest's lowest form in the perfect crystal, so a negative one means that the boundary binds it. Whether the guest would dissolve or precipitate isn't tested.", "known_errors": "In our tests on 14 cases in metals, twice the area moved the lowest segregation energy by 0.04 eV on average (6% of the mean size, and at most 0.20 eV), and the change in the work of separation by 0.05 eV on average (5% of the mean size, and at most 0.39 eV). Harder searches on other potentials found a form over 0.05 eV lower, in the bulk or at the boundary, in none of 40 random cases, and on the faces in 1 of 40.", "lab_check": "This sort missed its lab check, of segregation energies in metals. Differences between guests' enthalpies in one metal were off by 0.43 eV, or 139% of their measured size. The median of three of our higher-energy boundaries stood for a polycrystal. Ours is the lowest site's energy at 0 K, while a measurement is made hot, and averages over many sites.", "clean_boundary": {"method": "r²SCAN", "crystal": "fcc", "sigma": 27, "disorientation_deg": 31.59, "energy_J_m2": 0.767, "excess_volume_A": 0.1, "work_of_separation_J_m2": 3.08, "roomiest_hole_radius_A": 1.9, "roomiest_hole_radius_in_the_bulk_A": 1.79, "repeat_in_coincidence_cells": 2, "found_by": "A search of 4,129 trials on interatomic potentials, ranked by the learned PET-MAD, varied the grains' slide, the boundary's number of atoms and its repeat, at the crystal's composition. r²SCAN relaxed the lowest candidates, and this is the lowest of those that ended soundly, or the simplest that ties with it. Another form lies within 3% of its energy."}, "in_the_perfect_crystal": [{"form": "in place of Cu", "r²SCAN": {"site_without_the_guest": {"neighbours": "12 Cu at a mean 2.53 Å", "Voronoi_volume_A3": 11.4}, "guest_to_neighbours_A": {"Cu": [2.54, 2.54, 2.54, 2.54, 2.54, 2.54, 2.54, 2.54, 2.54, 2.54, 2.54, 2.54]}, "guest_Voronoi_volume_A3": 11.6, "largest_move_of_the_host_A": 0.02, "guest_Bader_charge_e": 0.24}}], "at_the_boundary": [{"form": "in place of Cu, 3.0 Å from the plane (the roomiest site)", "such_places_per_nm2": 6.02, "r²SCAN": {"site_without_the_guest": {"neighbours": "13 Cu at a mean 2.64 Å", "Voronoi_volume_A3": 12.6}, "guest_to_neighbours_A": {"Cu": [2.54, 2.54, 2.61, 2.61, 2.63, 2.66, 2.66, 2.67, 2.68, 2.68, 2.68, 2.73, 2.85]}, "guest_Voronoi_volume_A3": 12.8, "largest_move_of_the_host_A": 0.04, "guest_Bader_charge_e": 0.27, "segregation_energy_eV": -0.1}}, {"form": "in place of Cu, 1.0 Å from the plane", "such_places_per_nm2": 6.02, "r²SCAN": {"site_without_the_guest": {"neighbours": "12 Cu at a mean 2.57 Å", "Voronoi_volume_A3": 12.0}, "guest_to_neighbours_A": {"Cu": [2.52, 2.52, 2.52, 2.54, 2.54, 2.54, 2.54, 2.6, 2.65, 2.66, 2.75, 2.76]}, "guest_Voronoi_volume_A3": 12.3, "largest_move_of_the_host_A": 0.05, "guest_Bader_charge_e": 0.25, "segregation_energy_eV": -0.06}}, {"form": "in place of Cu, 2.0 Å from the plane", "such_places_per_nm2": 6.02, "r²SCAN": {"site_without_the_guest": {"neighbours": "12 Cu at a mean 2.56 Å", "Voronoi_volume_A3": 11.7}, "guest_to_neighbours_A": {"Cu": [2.47, 2.47, 2.5, 2.54, 2.54, 2.54, 2.54, 2.6, 2.61, 2.63, 2.63, 2.88]}, "guest_Voronoi_volume_A3": 12.0, "largest_move_of_the_host_A": 0.04, "guest_Bader_charge_e": 0.24, "segregation_energy_eV": -0.03}}, {"form": "in place of Cu, 2.6 Å from the plane", "such_places_per_nm2": 6.02, "r²SCAN": {"site_without_the_guest": {"neighbours": "12 Cu at a mean 2.54 Å", "Voronoi_volume_A3": 11.5}, "guest_to_neighbours_A": {"Cu": [2.51, 2.51, 2.52, 2.52, 2.54, 2.54, 2.55, 2.58, 2.59, 2.59, 2.59, 2.63]}, "guest_Voronoi_volume_A3": 11.8, "largest_move_of_the_host_A": 0.04, "guest_Bader_charge_e": 0.24, "segregation_energy_eV": -0.01}}, {"form": "in place of Cu, 0.3 Å from the plane", "such_places_per_nm2": 6.02, "r²SCAN": {"site_without_the_guest": {"neighbours": "12 Cu at a mean 2.55 Å", "Voronoi_volume_A3": 11.5}, "guest_to_neighbours_A": {"Cu": [2.47, 2.47, 2.52, 2.52, 2.54, 2.54, 2.54, 2.54, 2.56, 2.57, 2.66, 2.87]}, "guest_Voronoi_volume_A3": 11.8, "largest_move_of_the_host_A": 0.04, "guest_Bader_charge_e": 0.24, "segregation_energy_eV": 0.0}}, {"form": "in place of Cu, 1.4 Å from the plane", "such_places_per_nm2": 6.02, "r²SCAN": {"site_without_the_guest": {"neighbours": "11 Cu at a mean 2.49 Å", "Voronoi_volume_A3": 11.5}, "guest_to_neighbours_A": {"Cu": [2.49, 2.49, 2.49, 2.5, 2.5, 2.51, 2.51, 2.51, 2.52, 2.54, 2.54]}, "guest_Voronoi_volume_A3": 11.7, "largest_move_of_the_host_A": 0.06, "guest_Bader_charge_e": 0.25, "segregation_energy_eV": 0.01}}, {"form": "in place of Cu, 2.3 Å from the plane (the tightest site)", "such_places_per_nm2": 6.02, "r²SCAN": {"site_without_the_guest": {"neighbours": "12 Cu at a mean 2.50 Å", "Voronoi_volume_A3": 11.0}, "guest_to_neighbours_A": {"Cu": [2.45, 2.45, 2.48, 2.48, 2.5, 2.5, 2.52, 2.53, 2.54, 2.54, 2.54, 2.65]}, "guest_Voronoi_volume_A3": 11.2, "largest_move_of_the_host_A": 0.05, "guest_Bader_charge_e": 0.23, "segregation_energy_eV": 0.06}}], "lowest_form": {"segregation_energy_eV": {"r²SCAN": -0.1, "PBEsol": -0.11, "RPBE": -0.09}, "agreement": "The methods agree on the sign. In r²SCAN, PBEsol and RPBE the boundary binds the guest. They span 0.02 eV, or 18% of the largest."}, "cohesion": {"method": "The cell is parted at the weakest cut that was found for the clean boundary (others may be as weak) by 13 Å of vacuum, with a dipole correction, and relaxed. The change in the work of separation is the guest's energy on the faces less that in its lowest form at the boundary (Rice and Wang's measure), so a positive one strengthens it and a negative one embrittles it. This is ideal brittle parting, with no plasticity, and it matters only as far as the guest gathers there. r²SCAN relaxed 6 of the potential's forms on the faces.", "lab_check": "This sort passed its lab check, of the sign of a guest's effect on cohesion in metals. Most of those measurements are loose, and the size of the change is unchecked.", "with_the_guest_in_its_lowest_form_on_or_just_under_either_face": {"form": "in place of Cu, 0.5 Å beneath the outermost plane of a face, though open to the vacuum", "r²SCAN": {"site_without_the_guest": {"neighbours": "7 Cu at a mean 2.49 Å"}, "guest_to_neighbours_A": {"Cu": [2.49, 2.49, 2.53, 2.53, 2.53, 2.54, 2.63]}, "largest_move_of_the_host_A": 0.03, "guest_Bader_charge_e": 0.18, "change_in_work_function_eV": -0.03, "segregation_energy_eV": -0.33}, "change_in_work_of_separation_eV_per_guest": {"r²SCAN": -0.23, "PBEsol": -0.24, "RPBE": -0.19}, "at_this_coverage": {"r²SCAN": {"J_m2": -0.04, "percent_of_the_clean_work": -1.2}}, "agreement": "The methods agree on the sign. In r²SCAN, PBEsol and RPBE it lowers the work of separation of the boundary. They span 0.05 eV, or 21% of the largest."}, "with_the_guest_left_where_that_cut_finds_it": "That cut misses the guest, which stays 3.1 Å under a face."}, "structure": {"about": "The lowest form at the boundary, relaxed in r²SCAN, in Å, from the guest outwards. The boundary is normal to z.", "cell": [[7.585, 0.0, 0.0], [0.0, 13.138, 0.0], [0.0, 0.0, 24.966]], "atoms": "Zn 0.00 0.00 0.00; Cu -2.54 0.00 -0.01; Cu 2.54 0.00 -0.01; Cu 1.27 -2.06 0.98; Cu -1.27 -2.06 0.98; Cu 0.00 2.61 0.36; Cu 1.27 1.21 2.01; Cu -1.27 1.21 2.01; Cu -1.26 -0.66 -2.26; Cu 1.28 -0.66 -2.26; Cu -1.27 1.71 -1.62; Cu 1.27 1.71 -1.62; Cu 0.00 -2.47 -1.18; Cu 0.00 -0.86 2.72; Cu 2.53 2.60 0.35; Cu -2.53 2.60 0.35; Cu 2.53 -2.46 -1.17; Cu -2.53 -2.46 -1.17; Cu 2.53 -0.86 2.71; Cu -2.53 -0.86 2.71; Cu 0.01 1.01 -3.68; Cu 3.79 -2.05 0.98; Cu 3.79 1.19 1.99; Cu -3.79 -0.65 -2.25; Cu -3.79 1.70 -1.61; Cu 1.26 -4.30 -0.09; Cu -1.27 -4.30 -0.09; Cu 1.26 4.15 -1.25; Cu -1.27 4.15 -1.25; Cu -0.01 -4.05 2.05; Cu 0.01 -1.41 -4.33; Cu 1.25 3.75 2.28; Cu -1.28 3.74 2.27; Cu -2.52 1.01 -3.68; Cu 2.54 1.01 -3.68; Cu 1.26 0.48 4.39; Cu -1.27 0.48 4.39; Cu 0.00 3.40 -3.25; Cu -1.26 -3.17 -3.25; Cu 1.27 -3.17 -3.25; Cu -0.01 2.56 3.96; Cu 1.25 -2.83 3.71; Cu -1.27 -2.83 3.71; Cu -0.01 5.10 0.70; Cu 2.52 -4.05 2.05; Cu -2.54 -4.05 2.05; Cu -2.52 -1.41 -4.33; Cu 2.54 -1.41 -4.33; Cu -2.53 3.40 -3.26; Cu 2.53 3.40 -3.26; Cu 2.52 2.57 3.96; Cu -2.54 2.57 3.96; Cu 0.00 -4.94 -2.17; Cu -0.01 -1.46 5.28; Cu 2.52 5.09 0.70; Cu 3.79 -4.29 -0.09; Cu -2.54 5.09 0.70; Cu 3.79 4.14 -1.25; Cu 3.78 3.74 2.27; Cu 3.79 0.48 4.39; Cu -1.25 0.24 -5.68; Cu 1.28 0.24 -5.68; Cu -3.79 -3.17 -3.25; Cu 2.53 -4.94 -2.17; Cu -2.53 -4.94 -2.17; Cu 3.78 -2.83 3.71; Cu -1.25 2.65 -5.26; Cu 1.28 2.65 -5.26; Cu 2.52 -1.46 5.28; Cu -2.54 -1.46 5.28; Cu 0.00 5.78 -2.83; Cu 1.26 -6.12 1.60; Cu -1.27 -6.12 1.60; Cu 0.00 5.69 3.28; Cu 0.01 -3.89 -5.32; Cu 1.26 2.29 6.09; Cu -1.27 2.29 6.09; Cu 1.26 6.55 -0.83; Cu -1.27 6.55 -0.83; Cu -3.78 0.24 -5.68; Cu -1.26 -5.39 4.01; Cu 1.26 -5.39 4.01; Cu -1.25 -2.06 -6.41; Cu 1.28 -2.06 -6.41; Cu 0.00 -3.96 5.63; Cu 1.26 4.55 5.04; Cu -1.27 4.55 5.04; Cu 2.53 5.78 -2.83; Cu -2.53 5.78 -2.83; Cu 1.25 -0.01 6.81; Cu -1.28 -0.01 6.81; Cu -3.78 2.65 -5.26; Cu 2.53 5.69 3.28; Cu -2.53 5.69 3.28; Cu -2.52 -3.89 -5.32; Cu 2.54 -3.89 -5.32; Cu -1.26 5.09 -4.89; Cu 1.27 5.09 -4.89; Cu -1.26 -5.69 -4.26; Cu 1.27 -5.69 -4.26; Cu 2.53 -3.96 5.63; Cu -2.53 -3.96 5.63; Cu 3.79 -6.12 1.60; Cu 0.02 1.70 -7.21; Cu 3.78 2.29 6.09; Cu 3.78 6.55 -0.83; Cu 3.79 -5.39 4.01; Cu -3.78 -2.06 -6.41; Cu 1.26 -2.41 7.23; Cu -1.27 -2.41 7.23; Cu 3.79 4.55 5.05; Cu 3.78 -0.01 6.81; Cu -2.51 1.70 -7.21; Cu 2.55 1.70 -7.21; Cu -3.79 5.09 -4.89; Cu 0.01 4.20 -6.86; Cu -3.79 -5.69 -4.25; Cu -1.25 -0.24 -8.10; Cu 1.28 -0.24 -8.10; Cu 0.00 4.12 7.18; Cu -0.01 1.63 8.16; Cu -2.52 4.20 -6.86; Cu 2.54 4.20 -6.86; Cu 3.79 -2.41 7.23; Cu 2.53 4.12 7.18; Cu -2.53 4.12 7.18; Cu 2.52 1.63 8.16; Cu -2.53 1.63 8.16; Cu -1.25 -4.31 -7.46; Cu 1.28 -4.31 -7.46; Cu 0.00 -0.78 8.81; Cu 0.01 -2.32 -8.54; Cu 0.00 -6.55 6.01; Cu -3.78 -0.24 -8.10; Cu 0.01 -6.35 -6.49; Cu -1.26 -4.85 7.60; Cu 1.27 -4.85 7.60; Cu 2.52 -0.78 8.81; Cu -2.51 -2.32 -8.54; Cu -2.53 -0.78 8.81; Cu 2.54 -2.32 -8.54; Cu -2.53 -6.55 6.01; Cu 2.53 -6.55 6.01; Cu -1.25 3.05 -8.78; Cu 1.28 3.05 -8.78; Cu -3.78 -4.31 -7.46; Cu -2.52 -6.35 -6.49; Cu 2.54 -6.35 -6.49; Cu 0.00 -3.17 9.23; Cu -3.79 -4.85 7.60; Cu 0.01 1.10 -9.78; Cu -1.26 3.40 9.24; Cu 1.27 3.40 9.24; Cu -3.78 3.05 -8.78; Cu -2.52 -3.17 9.23; Cu 2.53 -3.17 9.23; Cu -2.51 1.10 -9.78; Cu 2.54 1.10 -9.78; Cu -1.26 5.93 8.23; Cu 1.27 5.93 8.23; Cu -1.25 5.61 -8.49; Cu 1.28 5.61 -8.49; Cu -1.26 0.88 10.24; Cu 1.26 0.88 10.24; Cu -3.79 3.40 9.24; Cu -1.25 -0.96 -10.50; Cu 1.28 -0.96 -10.50; Cu 0.01 -5.47 -9.21; Cu -3.78 5.93 8.23; Cu -3.78 5.61 -8.49; Cu -1.25 -3.51 -10.21; Cu 1.28 -3.51 -10.21; Cu 3.79 0.88 10.24; Cu -2.51 -5.47 -9.21; Cu 2.54 -5.47 -9.21; Cu -1.26 -1.48 10.87; Cu 1.27 -1.48 10.87; Cu 0.01 -5.55 9.66; Cu -3.78 -0.96 -10.50; Cu 0.01 4.25 -10.45; Cu -2.52 -5.55 9.66; Cu 2.54 -5.55 9.66; Cu -3.78 -3.51 -10.21; Cu 0.01 5.17 10.31; Cu -2.51 4.25 -10.45; Cu 2.54 4.25 -10.45; Cu -3.79 -1.48 10.87; Cu 0.01 2.68 11.30; Cu -2.52 5.17 10.31; Cu 2.54 5.17 10.31; Cu -1.25 2.26 -11.53; Cu 1.28 2.26 -11.53; Cu -2.52 2.68 11.30; Cu 2.54 2.68 11.30; Cu -1.25 -3.92 11.24; Cu 1.28 -3.92 11.24; Cu -3.78 2.26 -11.53; Cu 0.01 -2.37 -12.13; Cu 0.01 0.22 12.47; Cu -3.78 -3.92 11.24; Cu -2.52 -2.37 -12.13; Cu 2.54 -2.37 -12.13; Cu -1.25 6.33 -10.89; Cu 1.28 6.33 -10.89; Cu -2.52 0.22 12.47; Cu 2.54 0.22 12.47; Cu 0.02 -4.87 -11.78; Cu -2.51 -4.87 -11.78; Cu 2.55 -4.87 -11.78; Cu -3.78 6.33 -10.89; Cu -1.25 4.51 12.38; Cu 1.28 4.51 12.38; Cu -1.24 -6.33 11.65; Cu 1.29 -6.33 11.65; Cu -3.78 4.52 12.38; Cu -3.77 -6.33 11.65"}, "run_times": ["relaxations with the learned potential PET-MAD, which propose the guest's sites, 3 runs (108 to 216 atoms): 167 to 417 s each on 16 vCPUs (AMD EPYC).", "r²SCAN relaxation, 4 runs (108 to 109 atoms): 78 to 178 s each on 8 vCPUs (AMD EPYC).", "r²SCAN single point, with a search for lower electronic states, in the DFT code (108 atoms): 354 s on 16 vCPUs (AMD EPYC).", "r²SCAN single point, with a search for lower electronic states, in the DFT code (108 atoms): 32 s on one H200.", "PBEsol stresses of the perfect crystal, for its lattice, in the DFT code (1 atoms): 4 s on 16 vCPUs (AMD EPYC).", "PBEsol single point, with a search for lower electronic states, in the DFT code, 2 runs (108 atoms): 319 to 584 s each on 8 vCPUs (AMD EPYC).", "RPBE stresses of the perfect crystal, for its lattice, in the DFT code (1 atoms): 5 s on 16 vCPUs (AMD EPYC).", "RPBE single point, with a search for lower electronic states, in the DFT code, 2 runs (108 atoms): 466 to 612 s each on 8 vCPUs (AMD EPYC).", "r²SCAN relaxation, 18 runs (216 atoms): 132 to 630 s each on 16 vCPUs (AMD EPYC, Intel Xeon, Intel Xeon 6975P-C).", "r²SCAN single point, with a search for lower electronic states, in the DFT code (216 atoms): 59 s on one H100.", "r²SCAN single point, with a search for lower electronic states, in the DFT code, 11 runs (216 atoms): 737 to 1,404 s each on 32 vCPUs (AMD EPYC, Intel Xeon).", "PBEsol single point, with a search for lower electronic states, in the DFT code, 2 runs (216 atoms): 695 to 837 s each on 16 vCPUs (AMD EPYC, Intel Xeon).", "RPBE single point, with a search for lower electronic states, in the DFT code, 2 runs (216 atoms): 719 to 2,165 s each on 16 vCPUs (AMD EPYC, Intel Xeon).", "PBEsol single point, with a search for lower electronic states, in the DFT code, 3 runs (216 atoms): 34 to 35 s each on one H100.", "RPBE single point, with a search for lower electronic states, in the DFT code, 3 runs (216 atoms): 39 to 41 s each on one H100."]}